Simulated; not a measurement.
{"series": "Core-level shifts of Sr in rhombohedral LaAlO₃", "what_changes": "its site, its partner and the charge", "about": "These values are gathered from the members' own records, and the series may have further members that aren't given here. A pair of members is compared in the methods that have both. The methods disagree on it if two put it in opposite orders, each by more than any stated margin, and it's otherwise too close to tell if one is within that margin. Signs are counted likewise. A percentage is null where the mean size is within the margin. Agreement between methods doesn't show that they're right.", "quantities": [{"quantity": "its Sr 3d shift, against the line of Sr_La(-1) in the same crystal, in eV", "methods_and_checks": ["Each is a ΔSCF shift in VASP, with a whole core hole, on r²SCAN's structure in a cell of 160 sites, and is positive for a higher binding energy. A small v is a vacancy. This method missed its lab check: r²SCAN's shifts of hosts' atoms were a mean 56% off those measured for the same bonds at surfaces, at interfaces and in films, mostly too large at charged defects and too small at neutral ones, and its shifts of guests were 89% off. That of Si–H in silicon had the wrong sign, and no metal's line was checked."], "members": [{"member": "F_O–Sr_La(0)", "note": "The Sr has 1 F at 2.54 Å, 11 O at 2.61 to 2.83 Å and 2 Al at 3.22 Å. A list of an atom's neighbours stops at twelve or fourteen, and may skip mere contacts, so more atoms can lie within its range of lengths.", "r²SCAN": 0.29, "HSE06": 0.3, "PBEsol": 0.28}, {"member": "Hf_Al–Sr_La(0)", "note": "The Sr has 12 O at 2.54 to 3.00 Å and 2 Al at 3.18 to 3.24 Å. A list of an atom's neighbours stops at twelve or fourteen, and may skip mere contacts, so more atoms can lie within its range of lengths.", "r²SCAN": 0.22, "HSE06": 0.23, "PBEsol": 0.21}, {"member": "Mg_Al–Sr_La(0)", "note": "The Sr has 12 O at 2.58 to 2.89 Å and 2 Al at 3.24 to 3.25 Å. A list of an atom's neighbours stops at twelve or fourteen, and may skip mere contacts, so more atoms can lie within its range of lengths.", "r²SCAN": 0.42, "HSE06": 0.44, "PBEsol": 0.4}, {"member": "N_O–Sr_La(+2)", "note": "The Sr has 11 O at 2.54 to 3.04 Å, 1 N at 2.64 Å and 2 Al at 3.16 to 3.21 Å. A list of an atom's neighbours stops at twelve or fourteen, and may skip mere contacts, so more atoms can lie within its range of lengths.", "r²SCAN": 0.53, "HSE06": 0.55, "PBEsol": 0.51}, {"member": "Si_Al–Sr_La(0)", "note": "The Sr has 12 O at 2.58 to 2.86 Å and 2 Al at 3.26 Å. A list of an atom's neighbours stops at twelve or fourteen, and may skip mere contacts, so more atoms can lie within its range of lengths.", "r²SCAN": 0.09, "HSE06": 0.09, "PBEsol": 0.09}, {"member": "Sr_La–H_i(0)", "note": "The Sr has 1 H at 2.27 Å, 12 O at 2.53 to 2.97 Å and 1 Al at 3.13 Å. A list of an atom's neighbours stops at twelve or fourteen, and may skip mere contacts, so more atoms can lie within its range of lengths.", "r²SCAN": 0.12, "HSE06": 0.13, "PBEsol": 0.12}, {"member": "Sr_La–Sr_La(0), its first Sr", "note": "The Sr has 12 O at 2.58 to 2.90 Å and 2 Al at 3.23 to 3.24 Å. A list of an atom's neighbours stops at twelve or fourteen, and may skip mere contacts, so more atoms can lie within its range of lengths.", "r²SCAN": 0.32, "HSE06": 0.34, "PBEsol": 0.31}, {"member": "Sr_La–Sr_La(0), its second Sr", "note": "The Sr has 12 O at 2.37 to 3.07 Å. A list of an atom's neighbours stops at twelve or fourteen, and may skip mere contacts, so more atoms can lie within its range of lengths.", "r²SCAN": -0.14, "HSE06": -0.12, "PBEsol": -0.13}, {"member": "Sr_La–v_O(+1)", "note": "The Sr has 11 O at 2.58 to 2.79 Å and 3 Al at 3.20 to 3.26 Å. A list of an atom's neighbours stops at twelve or fourteen, and may skip mere contacts, so more atoms can lie within its range of lengths.", "r²SCAN": 0.39, "HSE06": 0.41, "PBEsol": 0.37}], "agreement": {"margin": 0.1, "all methods": {"on_each_member's_sign": {"agree": 8, "disagree": 0, "too_close_to_tell": 1}, "on_each_pair's_order": {"agree": 27, "disagree": 0, "too_close_to_tell": 9}}, "HSE06 against r²SCAN": {"on_each_member's_sign": {"agree": 8, "disagree": 0, "too_close_to_tell": 1}, "on_each_pair's_order": {"agree": 27, "disagree": 0, "too_close_to_tell": 9}, "mean_difference": 0.0144, "mean_absolute_difference_as_percent_of_the_mean_size": 5.2, "mean_absolute_difference_in_changes_between_members_as_percent_of_their_mean_size": 3.2}, "PBEsol against r²SCAN": {"on_each_member's_sign": {"agree": 8, "disagree": 0, "too_close_to_tell": 1}, "on_each_pair's_order": {"agree": 27, "disagree": 0, "too_close_to_tell": 9}, "mean_difference": -0.00889, "mean_absolute_difference_as_percent_of_the_mean_size": 4.0, "mean_absolute_difference_in_changes_between_members_as_percent_of_their_mean_size": 5.1}}}]}